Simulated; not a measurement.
{"formula": "Cu2InGa2", "space_group": "P6_3/mmc", "property": "plasma frequency and Fermi velocity", "method": {"name": "r²SCAN", "program": "The DFT code and BoltzTraP2 26.3.1", "known_error": "In our tests on 28 metals, its plasma frequencies missed the measured ones by 13% in the median and were mostly too high, most of all in the magnets Fe and FeSn, at 1.7 and 2.6 times the measured."}, "notes": ["BoltzTraP2 interpolated the bands from 280 irreducible k-points. The sums over the Fermi surface are at 300 K, without spin–orbit coupling. The plasma frequency is Drude's, unscreened. All electrons are taken to have one mean free path λ, which isn't calculated. Correlations that make electrons heavier are left out."], "values": {"plasma_frequency_eV": 7.36, "rms_fermi_velocity_1e5_m_per_s": 9.77, "resistivity_times_mean_free_path_1e-16_ohm_m2": 9.49, "lowest_plasma_frequency_eV": 6.63, "highest_plasma_frequency_eV": 7.69, "resistivity_times_mean_free_path_along_best_axis_1e-16_ohm_m2": 8.99, "resistivity_times_mean_free_path_along_worst_axis_1e-16_ohm_m2": 10.7}, "structure": {"cell": {"a": 4.032, "c": 12.079}, "sites": [["Cu", "4f", "1/3", "2/3", 0.1432], ["In", "2b", 0, 0, 0.25], ["Ga", "4f", "1/3", "2/3", 0.562]], "relaxed_in": "r²SCAN", "starting_structure": "a guess, made by putting other elements into another crystal's structure, and relaxing or resizing it with learned potentials"}, "ground_state": {"method": "r²SCAN", "program": "dft", "energy_above_hull_meV_per_atom": 62, "magnetic_order": "none"}, "notes_on_the_results": {"notes": ["The plasma frequency is 7.69 eV in the ab plane and 6.63 along c, with a root mean square of 7.36. On their own k-mesh, these sums have 0.37 states per eV and atom at the Fermi level.", "The resistivity times λ is 8.99 × 10⁻¹⁶ Ω m² in the ab plane and 10.7 along c, with a harmonic mean of 9.49."]}, "run_times": {"this_property": ["r²SCAN single point with band energies (10 atoms, 400 k-points, bands at 57 k-points): 14 s on 4 vCPUs (AMD EPYC).", "r²SCAN single point with band energies, 4 runs (10 atoms, 400 k-points): from 9 s (bands at 120 k-points) to 18 s (bands at 320 k-points) on 16 vCPUs, summing to 60 s.", "BoltzTraP2, band interpolation and Boltzmann transport, 3 runs (10 atoms, 9 bands): from 15 s (57 irreducible k-points) to 17 s (120 irreducible k-points) on 4 vCPUs (Intel Xeon), summing to 47 s.", "Together these used 20 vCPU-minutes."]}}